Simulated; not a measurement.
{"formula": "RbInP2S7", "space_group": "C2", "property": "Bader charges", "method": {"name": "r²SCAN+rVV10, with Bader's analysis of the density", "program": "our DFT code", "known_error": "In our tests on over 100 crystals, our DFT code's and VASP's mean charges of an element differed by 0.01 e in the median, and by about 0.3 e at most, in perchlorates, where our DFT code's match a calculation with all the electrons."}, "notes": ["Sites are numbered by element in the order of the structure's list, and are given only where an element's atoms differ by 0.05 e or more.", "A Bader charge is not an oxidation state: in a salt it's usually smaller, and in an alloy it also counts how the atoms share the space.", "Our own script averages the atoms' charges, and gives any maximum of the density on a bond between two like atoms of a non-metal or metalloid to those atoms.", "The remaining notes are on the crystal's structure and ground state.", "The gap in r²SCAN+rVV10 is typically 20 to 30% too narrow, by our tests."], "structure": {"cell": {"a": 8.785, "b": 9.953, "c": 6.374, "beta": 97.76}, "sites": [["Rb", "2a", 0, 0, 0], ["In", "2b", 0, 0.6007, 0.5], ["P", "4c", 0.197, 0.2599, 0.5889], ["S", "2b", 0, 0.1336, 0.5], ["S", "4c", 0.1394, 0.4218, 0.753], ["S", "4c", 0.1717, 0.6395, 0.2026], ["S", "4c", 0.1994, 0.7884, 0.6704]], "relaxed_in": "r²SCAN+rVV10", "starting_structure": "a guess, made by putting other elements into another crystal's structure, and relaxing or resizing it with learned potentials"}, "values": {"mean_charges_e": {"Rb": 0.87, "In": 1.47, "P": 1.61, "S": -0.79}, "charges_of_unlike_sites_e": {"S1": -0.63, "S2": -0.82, "S3": -0.81, "S4": -0.83}, "mean_basin_volumes_Å3": {"Rb": 28.9, "In": 15.2, "P": 10.2, "S": 30.1}}, "ground_state": {"method": "r²SCAN+rVV10", "program": "our DFT code", "energy_above_hull_meV_per_atom": 0, "magnetic_order": "none"}, "run_times": {"this_property": ["Our DFT code, r²SCAN+rVV10 single point with Bader charges (11 atoms, 150 k-points): 12 s on 16 vCPUs (Intel Xeon)."]}}